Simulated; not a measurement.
{"film": "amorphous In–Zn oxide (In:Zn = 1:3)", "defect": "one F in place of an O", "series": "F atoms in place of O in amorphous In–Zn oxide (In:Zn = 1:3), from site to site", "method": "Plane-wave PAW DFT in our DFT code, at the one k-point (¼, ¼, ¼) and at the film's own fixed lattice. r²SCAN found the structures, with the middle of a smooth cutoff at 330 eV in the searches and then at 540 eV. HSE06, DD-PBE0 and HISS are single points at those structures, at 510 eV. DD-PBE0 has 1/ε∞ = 0.252 of exact exchange, by the film's calculated ε∞, and HISS is a double range-separated hybrid. An even number of electrons was relaxed without spin, and then tested for a lower magnetic state in r²SCAN, but not in the hybrids. \"HSE06, relaxed\" is no single point, but has each structure converged again in HSE06. At each charge DFT relaxed starting structures about the site. Where a first round of those gave a form of the wanted sort, with an even number of electrons, a learned potential proposed more. The lowest form of that sort was taken, which needn't be the lowest in the cell. Where hops were searched, it then settled, step by step, into any lower minimum that it reaches with its charge kept, either over less than 0.2 eV or, if that minimum is no hop away, by a way no higher than its lowest hop. The film wasn't annealed about it. At +1 it's the ion F⁻ at the chosen O's site, or within 2.5 Å of it. At −1, r²SCAN searched for a form that traps two further electrons on metals, of which one lies within 4.2 Å of that site or of the ion. Where there is none, or the level (+1/−1) lies over the conduction edge, it's a shallow donor as far as this search shows, and any such trap is at most metastable. Its starts had the ion at or beside its site, so that form and level are for an ion that has had no time to diffuse away. Parting into a neutral vacancy and a distant ion is often lower, and is estimated apart, where both were calculated. That adds the vacancy's formation energy to that of the added ion that is its cell's lowest in r²SCAN, with no interaction or barrier. Charge 0 wasn't searched, since all three traps of one electron that we tested gave it to the band in a larger cell. A hop moves the defect by over 1.5 Å, or changes which anions are bonded to each other. It keeps its charge all the way, and in r²SCAN has a barrier back of at least 0.15 eV. Ways on which the charge leaves for a band weren't aimed at, and don't count. A move of under 2.5 Å counts only if the ion both loses a metal and gains one. Changing places with an O was hardly searched. A hop may only cross the void that it's in, and leaving that can take several times as much, so the lowest doesn't show how mobile it is. Its hops were aimed at places between the film's atoms. Most leave its own site vacant, though an O may move in. Those by way of a second vacancy, which may be far lower, weren't searched. A hop's barrier is r²SCAN's highest saddle over the start, with no zero-point energy or correction for images. Where it has several, those within 0.1 eV of that one were tested too, and some lower ones, as where its prefactor is large. Its rate adds the waiting time over any of them that lengthens the wait by a quarter or more in some method. An untested one may still be the slowest. A rate is along that one way, and counts no time in any minimum but the start. A hop's end may fall further. A single hop may be undone, so these aren't the activation energies of diffusion. Climbing-image nudged elastic bands (NEBs) ran towards the likeliest neighbouring minima. A saddle was sought at each hump, and any that converged was relaxed down both sides, until saddles, or NEBs with no hump, joined the two ends, or a few rounds had run. The lowest hops found are given, with each sort of end in turn. Rates are from harmonic transition-state theory with quantum modes and no thermal expansion, times Skodje and Truhlar's tunnelling factor for a parabolic barrier. A prefactor is one saddle's rate divided by exp(−barrier/kT), so it includes the zero-point energy, which the barrier leaves out. Every method's rate has r²SCAN's prefactor, in which any other mode within 15 cm⁻¹ of zero counts as 15. The modes are the whole cell's, at the lower cutoff. Structures and charges are r²SCAN's. A way that was still unjoined after a few rounds of NEBs was dropped, unless those put it under every joined hop, in which case more were run. In, Ga and Zn count as bonded to O, F or N within 2.65, 2.35 and 2.5 Å, and to Cl within 0.35 more. Two anions are bonded within 2.1 Å, or 2.3 with Cl. A metal's count of O leaves out an added O₂. Its bond to O is broken or made if it passes that length by 0.15 Å on both sides.", "film's_making": "The film is modelled by 7 cubic, periodic and stoichiometric cells of 153 atoms, with no surface and no hydrogen of their own. A learned potential cooled each from a melt, at 30 K/ps from 1,900 to 700 K, at no pressure. Most compositions were cooled more slowly, but those like this one then tend to crystallise. 3 more of this film's cells were dropped for beginning to crystallise. r²SCAN relaxed the cells to zero pressure, though a cube keeps a shear stress of about 1 GPa, and aged them: it put a vacancy (neutral, and +2) or a proton at each O, or a hydride beside each metal atom, relaxed, undid that and relaxed again, and kept any form that was over 0.04 eV lower with no O–O or metal–metal bond. A wider search can still find lower ones. A sputtered or ALD film isn't made so, and its structure may differ.", "known_errors": "At 14 sites of seven such defects in two compositions, r²SCAN's search was repeated with about twice the starts and paths. Two, of F and Cl in an O's place, found lower starts and hadn't ended. Of the others' 14 lowest barriers, eight stayed within 0.05 eV, and six fell, by 3 to 23%, so a lower hop is often missed. Converged again in cells four times as large, in r²SCAN at the lower cutoff, 13 barriers moved by 0.06 eV (root mean square; 4% of their mean), and one of them by about 20%. Another, which moves 26 atoms, didn't converge there. At the same structures, 94 r²SCAN barriers, none of them O₂'s, differed in VASP by 0.05 eV (root mean square; 4% of their mean), and the oxide ion's by 9%. Against the RPA at the same structures, 131 barriers of F, Cl, N₂ and the oxide ion differed by 8% in r²SCAN, 4% in HSE06, 5% in DD-PBE0 and 14% in HISS (root mean squares, over their mean of 1.3 eV). These defects' prefactors weren't tested, and nor was the harmonic approximation.", "lab_check": "We know of no measured barrier or rate that is surely this defect's, so these values are unchecked.", "cell": {"atoms": "In18 Zn54 O81", "side_Å": 12.39, "film's_density_g/cm³": 6.03}, "site": "cell 3, site 134 (InZn3), an O that was chosen at random, apart from its cell's others", "charges": [{"charge": "+1", "start": {"it_is": "a fluoride ion", "its_anions": [{"atom": "F", "its_metals_(and_how_many_O_each_has)": "Zn at 2.09 Å (3 O), Zn at 2.11 Å (3 O), In at 2.16 Å (4 O)", "Bader_charge_e": -0.8}]}, "search": "72 relaxations at neighbouring places, 30 NEBs and 23 saddles, some of which may be the same", "hops": [{"hop": "F moves to another place", "its_move_Å": 2.31, "its_metals": {"kept": "In", "lost": "Zn2", "gained": "Zn2"}, "from_its_site_at_the_start_and_the_end_Å": [0.7, 1.6], "an_O_ends_within_1_Å_of_where_it_was": false, "saddles_on_the_way": 2, "film's_change": {"furthest_move": "F by 2.31 Å", "move_over_0.5_Å": "1 F, 6 Zn, 13 O and 2 In", "bonds_broken": "2 In–O and 7 Zn–O", "bonds_made": "3 In–O and 9 Zn–O"}, "saddle": {"its_unstable_mode_moves_most": "O", "its_anions": [{"atom": "F", "its_metals_(and_how_many_O_each_has)": "Zn at 1.99 Å (3 O), In at 2.23 Å (4 O), Zn at 2.35 Å (3 O)", "Bader_charge_e": -0.79}], "moving_O's_metals": "Zn at 1.92 Å (3 O), Zn at 1.94 Å (4 O), Zn at 1.98 Å (3 O)", "atoms_within_3.5_Å_of_the_moving_O_xyz": "O 0.00 0.00 0.00; Zn 1.41 -1.08 0.74; Zn -0.06 1.61 1.08; Zn 1.37 0.23 -1.40; In -1.86 1.19 -1.57; Zn -2.09 -1.84 -0.36; F 0.08 1.07 -2.66; O -1.74 -0.93 -2.09; O -0.83 2.72 -0.50; O 1.51 -1.66 -1.86; O 2.91 -0.22 -0.19; O -1.67 1.51 2.10; O 1.74 2.05 1.68; Zn -0.21 -1.86 -2.81; O 1.48 -2.43 1.94", "imaginary_wavenumber_cm⁻¹": 47}, "end": {"it_is": "a fluoride ion", "its_anions": [{"atom": "F", "its_metals_(and_how_many_O_each_has)": "Zn at 1.97 Å (3 O), Zn at 2.05 Å (3 O), In at 2.44 Å (4 O)", "Bader_charge_e": -0.79}]}, "end_over_the_start_eV": {"r²SCAN": 1.18, "HSE06": 1.42, "DD-PBE0": 1.43, "HISS": 1.79, "HSE06, relaxed": 1.43}, "barrier_eV": {"r²SCAN": 1.65, "HSE06": 1.89, "DD-PBE0": 1.91, "HISS": 2.3, "HSE06, relaxed": 1.9}, "barrier's_range_across_methods": {"eV": 0.64, "percent_of_their_mean": 33}, "zero-point_change_eV": -0.14, "rates": {"100 °C": {"prefactor_THz": 3300.0, "log10_of_the_rate_per_second": {"r²SCAN": -6.8, "HSE06": -10.1, "DD-PBE0": -10.2, "HISS": -15.5, "HSE06, relaxed": -10.2}, "range_in_decades": 8.7}, "250 °C": {"prefactor_THz": 1900.0, "log10_of_the_rate_per_second": {"r²SCAN": -0.7, "HSE06": -3.0, "DD-PBE0": -3.1, "HISS": -6.9, "HSE06, relaxed": -3.0}, "range_in_decades": 6.2}, "400 °C": {"prefactor_THz": 1500.0, "log10_of_the_rate_per_second": {"r²SCAN": 2.8, "HSE06": 1.0, "DD-PBE0": 0.9, "HISS": -2.0, "HSE06, relaxed": 0.9}, "range_in_decades": 4.8}}, "notes": ["Its prefactor is unusually large, as the modes are much softer at the saddle. The harmonic rate may be too high, or another of its saddles may limit it.", "Much of the cell rearranges on the way, so its barrier and prefactor may depend strongly on the cell's size."]}], "barriers_of_the_other_hops_that_were_found,_in_r²SCAN_at_the_lower_cutoff_eV": [1.94, 2.61, 2.71, 3.14, 3.88], "notes": ["While its hops were searched, it settled 0.53 eV under the first search's lowest form, in r²SCAN, and they start from there."]}], "note_on_the_runs": "A run of rough relaxations has up to four, with the time of all and the steps of the longest.", "run_times": ["rough r²SCAN relaxations of a search, in our DFT code, 20 runs (153 atoms): 353 to 1,451 s each on 4 vCPUs (AMD EPYC, Intel Xeon).", "rough r²SCAN bands, with their saddles and descents, in our DFT code, 30 runs (153 atoms): 139 to 5,313 s each on 4 vCPUs (AMD EPYC, Intel Xeon).", "r²SCAN saddle search and single point, in our DFT code (153 atoms): 199 s on 8 vCPUs (AMD EPYC).", "single points in HSE06, DD-PBE0, HISS, with the search for lower states, in our DFT code, 2 runs (153 atoms): 38 to 49 s each on one H100.", "HSE06 saddle search and single point, in our DFT code (153 atoms): 27 s on one H100.", "r²SCAN relaxation and single point, in our DFT code (153 atoms): 138 s on 8 vCPUs (AMD EPYC).", "HSE06 relaxation and single point, in our DFT code (153 atoms): 34 s on one H100.", "the whole cell's rough r²SCAN force constants, by finite differences, in our DFT code, 2 runs (153 atoms): 161 to 203 s each on one H100."]}